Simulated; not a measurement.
{"series": "Paramagnetic pairs with an interstitial Li in silicon, at the charge 0", "what_changes": "its partner (a small v is a vacancy)", "about": "These values are gathered from the members' own records, and the series may have further members that aren't given here. A pair of members is compared in the methods that have both. The methods disagree on it if two put it in opposite orders, each by more than any stated margin, and it's otherwise too close to tell if one is within that margin. Signs are counted likewise. A percentage is null where the mean size is within the margin. Agreement between methods doesn't show that they're right.", "quantities": [{"quantity": "the principal hyperfine coupling of ²⁹Si, for the shell and along the axis where it's largest in HSE06, in MHz", "methods_and_checks": ["These are calculated by DFT in VASP, in HSE06, a dielectric-dependent PBE0, r²SCAN and PBEsol, all at HSE06's static structure, with no spin–orbit coupling. Even in the hybrids, a small isotropic part can be off by tens of per cent or more for that reason, as each record's tests on radicals show. Each cell has one k-point. For the same spin density a coupling goes as 1/S. Against measured couplings, HSE06's median error in size was 7% for nuclei other than transition-metal guests' own, which passed our check, and 39% for those, which missed it: d³ and d⁵ ions were too small, and the d⁷ and d⁸ ions of Co, Ni and Cu too large."], "members": [{"member": "Au_Si, S = 1", "note": "another state is close", "HSE06": -85.1, "DD-PBE0": -72.5, "r²SCAN": -82.6, "PBEsol": -60.7}, {"member": "Pt_Si, S = 1/2", "note": "the PAW file's error in its metal's a is large. In PBEsol this coupling differs between the one k-point and a mesh by 27% of the larger.", "HSE06": -123.0, "DD-PBE0": -104.0, "r²SCAN": -113.0, "PBEsol": -71.5}, {"member": "Zn_Si, S = 1/2", "note": "its spin is spread widely. In PBEsol this coupling differs between the one k-point and a mesh by 15% of the larger.", "HSE06": -154.0, "DD-PBE0": -116.0, "r²SCAN": -128.0, "PBEsol": -90.0}], "agreement": {"margin": 1.0, "all methods": {"on_each_member's_sign": {"agree": 3, "disagree": 0}, "on_each_pair's_order": {"agree": 3, "disagree": 0}}, "DD-PBE0 against HSE06": {"on_each_member's_sign": {"agree": 3, "disagree": 0}, "on_each_pair's_order": {"agree": 3, "disagree": 0}, "mean_difference": 23.2, "mean_absolute_difference_as_percent_of_the_mean_size": 19.2, "mean_absolute_difference_in_changes_between_members_as_percent_of_their_mean_size": 36.9}, "r²SCAN against HSE06": {"on_each_member's_sign": {"agree": 3, "disagree": 0}, "on_each_pair's_order": {"agree": 3, "disagree": 0}, "mean_difference": 12.8, "mean_absolute_difference_as_percent_of_the_mean_size": 10.6, "mean_absolute_difference_in_changes_between_members_as_percent_of_their_mean_size": 34.1}, "PBEsol against HSE06": {"on_each_member's_sign": {"agree": 3, "disagree": 0}, "on_each_pair's_order": {"agree": 3, "disagree": 0}, "mean_difference": 46.6, "mean_absolute_difference_as_percent_of_the_mean_size": 38.6, "mean_absolute_difference_in_changes_between_members_as_percent_of_their_mean_size": 57.5}}}]}